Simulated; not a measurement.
{"title": "Ordered monolayers of R–COOH (R = octyl) on bare NiAl(110)", "method": "Plane-wave PAW DFT in VASP 6.6.1, at 0 K with no vibrations. rev-vdW-DF2 relaxed the structures, and r²SCAN+rVV10, optB88-vdW and BEEF-vdW are single points on those. The three vdW-DFs use VASP's recommended PAW datasets at 500 eV, and r²SCAN+rVV10 harder ones at 600 eV. The single points have real-space projectors, a dipole correction and on a metal a finer mesh of k-points than the relaxations. Smearing is Gaussian, of 0.15 eV on a metal and otherwise 0.03, and energies are extrapolated to none. At each density, rigid molecules with extended chains were packed from random starts, the learned potential PET-MAD-S with D3 relaxed and varied the best of those, and DFT relaxed the lowest few. The free molecule is the lowest of up to four conformers, with its chain extended.", "known_errors": "This kind of calculation missed our marks against measured monolayers, each of which was compared at its measured density, or else at the one with the lowest energy per molecule. For 33 layers the change of work function was off by 0.5 to 0.6 eV (69 to 87%, by the functional), mostly too negative, which is about as poor as guessing one value. Only 8 of those were measured from a clean face, and there rev-vdW-DF2 was off by 0.4 eV (56%). The tilts of 22 were off by 23° (109%), mostly too large. The thicknesses of 13 were off by 18%, and the densities of 18 by 19%, both mostly too small. The energies are unchecked. A second, harder search of 55 random layers found a packing over 0.1 eV lower for 3 of them, by up to 0.3 eV (16%). It moved their changes of work function, which depend strongly on the packing, by about 0.14 eV (12%) on average, and by up to 1.6 eV. Finer k-points moved 16 layers' energies by at most 0.02 eV (0.3% on average). The layer is a perfect crystal with at most three molecules in its cell, on a flat face. So small a cell can space the heads unevenly, which overstates a layer's crowding. A real layer has disordered chains, domains and pinholes, and may rebuild the face, as thiolates do on Cu, Ag and Au by binding adatoms. The search started from the stated form of the head, with acidic protons free to move, so another form may be lower. No barrier to forming the layer, or to its falling apart, was calculated. The energies leave out the entropy that a gas loses on binding, and any solvent, so they don't by themselves say which density forms. ", "face": {"name": "bare NiAl(110)", "made": "The slab was cut from the bulk crystal, with 4 atomic layers. The lowest 2 are held at the bulk's places. It keeps the lattice constants of r²SCAN+rVV10, and was relaxed again in each layer's own cell."}, "molecule": {"formula": "C₉H₁₈O₂", "smiles": "OC(=O)CCCCCCCC", "R": "octyl"}, "equation": "R–COOH → RCOO* + ½ H₂", "notation": "* marks what is on the face, and a negative energy is downhill from the clean face and the gas. A tilt is from the face's normal, and the thickness runs from the clean face's highest atom to each molecule's highest, both other than H, and is averaged over the cell's molecules. The change of work function is that of the vacuum level over the face, against that under the slab.", "layers": [{"molecules_per_nm²": 4.33, "area_per_molecule_Å²": 23.1, "molecules_in_the_cell": 1, "k_points": "9×9", "energy_of_the_equation_per_molecule_eV": {"rev-vdW-DF2": -2.13, "r²SCAN+rVV10": -2.11, "optB88-vdW": -2.55, "BEEF-vdW": -1.92}, "energy_per_area_in_rev-vdW-DF2_eV_per_nm²": -9.2, "change_of_work_function_eV": {"rev-vdW-DF2": -1.82, "r²SCAN+rVV10": -1.97, "optB88-vdW": -1.8, "BEEF-vdW": -1.74}, "work_function_of_the_clean_slab_eV": {"rev-vdW-DF2": 4.97, "r²SCAN+rVV10": 4.9, "optB88-vdW": 4.91, "BEEF-vdW": 4.93}, "tilt_of_each_tail_degrees": [40], "thickness_Å": 10.6, "gauche_bonds_within_the_cell's_tails": 0, "each_molecule's_bonds_to_the_face_Å": ["O–Al 1.90, O–Al 1.91"], "packings_relaxed_with_the_potential": 79, "DFT's_other_packings_above_it_eV_per_molecule": [0.01, 0.1]}, {"molecules_per_nm²": 3.46, "area_per_molecule_Å²": 28.9, "molecules_in_the_cell": 2, "k_points": "5×6", "energy_of_the_equation_per_molecule_eV": {"rev-vdW-DF2": -2.08, "r²SCAN+rVV10": -2.08, "optB88-vdW": -2.48, "BEEF-vdW": -1.89}, "energy_per_area_in_rev-vdW-DF2_eV_per_nm²": -7.2, "change_of_work_function_eV": {"rev-vdW-DF2": -1.59, "r²SCAN+rVV10": -1.73, "optB88-vdW": -1.58, "BEEF-vdW": -1.52}, "work_function_of_the_clean_slab_eV": {"rev-vdW-DF2": 4.89, "r²SCAN+rVV10": 4.86, "optB88-vdW": 4.88, "BEEF-vdW": 4.89}, "tilt_of_each_tail_degrees": [53, 52], "thickness_Å": 9.1, "gauche_bonds_within_the_cell's_tails": 0, "each_molecule's_bonds_to_the_face_Å": ["O–Al 1.90, O–Al 1.91", "O–Al 1.89, O–Al 1.92"], "packings_relaxed_with_the_potential": 80, "DFT's_other_packings_above_it_eV_per_molecule": [0.11, 0.25]}], "between_the_densities": {"molecules_per_nm²_with_the_lowest_energy_per_molecule": {"rev-vdW-DF2": 4.33, "r²SCAN+rVV10": 4.33, "optB88-vdW": 4.33, "BEEF-vdW": 4.33}, "one_density_is_within_0.05_eV_of_the_lowest_in_every_method": true, "energy_of_each_added_molecule_eV": {"from 3.46 to 4.33 per nm²": {"rev-vdW-DF2": -2.3, "r²SCAN+rVV10": -2.2, "optB88-vdW": -2.8, "BEEF-vdW": -2.0}}, "note": "An added molecule's energy is a small difference between two layers, which magnifies their errors several times."}, "structure_of_one_layer": {"molecules_per_nm²": 4.33, "cell_Å": [[-2.857, 4.041, 0.0], [-2.857, -4.041, 0.0], [0.0, 0.0, 36.0]], "atoms_Å": ["Ni -2.86 2.02 1.00 held", "Al -4.29 0.00 1.00 held", "Ni 0.00 0.00 3.02 held", "Al -1.43 -2.02 3.02 held", "Ni -2.86 -2.02 5.04", "Al -1.43 -0.01 5.01", "Ni -2.85 -0.04 6.89", "Al -1.42 2.00 7.39", "Ni -2.86 -2.02 1.00 held", "Al -1.43 0.00 1.00 held", "Ni -2.86 0.00 3.02 held", "Al -1.43 2.02 3.02 held", "Ni -2.85 2.02 5.13", "Al -4.28 -0.00 5.02", "Ni -0.01 0.02 6.88", "Al -1.44 -2.05 7.36", "O -1.73 2.15 9.27", "C -2.88 2.31 9.83", "O -3.99 2.12 9.23", "C -2.90 2.84 11.24", "C -4.30 3.03 11.82", "C -4.26 3.68 13.21", "C -5.65 3.86 13.81", "C -5.63 4.53 15.19", "C -7.01 4.71 15.81", "C -6.98 5.38 17.19", "C -8.37 5.55 17.80", "H -2.26 2.20 11.87", "H -2.37 3.82 11.19", "H -4.90 3.64 11.13", "H -4.81 2.05 11.88", "H -3.76 4.66 13.14", "H -3.64 3.07 13.89", "H -6.15 2.88 13.90", "H -6.28 4.46 13.13", "H -4.99 3.94 15.87", "H -5.13 5.52 15.10", "H -7.65 5.30 15.13", "H -7.50 3.72 15.90", "H -6.34 4.78 17.87", "H -6.49 6.36 17.09", "H -8.86 4.57 17.96", "H -9.03 6.14 17.13", "H -8.33 6.06 18.77"]}, "run_times": ["rev-vdW-DF2 relaxation of a molecule in VASP, with the learned potential PET-MAD-S choosing the steps, 2 runs (29 atoms): 282 to 550 s each on 32 vCPUs (AMD EPYC, Intel Xeon).", "single points of a molecule in VASP, in rev-vdW-DF2, optB88-vdW, BEEF-vdW (29 atoms): 417 s on 32 vCPUs (AMD EPYC).", "single points of a molecule in VASP, in r²SCAN+rVV10 (29 atoms): 352 s on 32 vCPUs (AMD EPYC).", "rev-vdW-DF2 relaxation of a molecule in VASP, with the learned potential PET-MAD-S choosing the steps (2 atoms): 160 s on 8 vCPUs (AMD EPYC).", "single points of a molecule in VASP, in rev-vdW-DF2, optB88-vdW, BEEF-vdW (2 atoms): 206 s on 8 vCPUs (AMD EPYC).", "single points of a molecule in VASP, in r²SCAN+rVV10 (2 atoms): 183 s on 8 vCPUs (AMD EPYC).", "search over packings with the learned potential PET-MAD-S and D3 (44 atoms): 197 s on 16 vCPUs (Intel Xeon).", "rev-vdW-DF2 relaxation in VASP, with the learned potential PET-MAD-S choosing the steps, 9 runs (16 to 44 atoms): 434 to 3,114 s each on 16 vCPUs (AMD EPYC, Intel Xeon).", "single points in VASP, in rev-vdW-DF2, optB88-vdW, BEEF-vdW, 6 runs (16 to 44 atoms): 1,271 to 3,293 s each on 16 vCPUs (AMD EPYC).", "single points in VASP, in r²SCAN+rVV10, 4 runs (16 to 96 atoms): 2,633 to 8,251 s each on 32 vCPUs (AMD EPYC, Intel Xeon).", "single points in VASP, in rev-vdW-DF2, with spin (44 atoms): 659 s on 16 vCPUs (Intel Xeon).", "search over packings with the learned potential PET-MAD-S and D3 (96 atoms): 637 s on 32 vCPUs (AMD EPYC).", "rev-vdW-DF2 relaxation in VASP, with the learned potential PET-MAD-S choosing the steps, 3 runs (96 atoms): 1,602 to 5,405 s each on 32 vCPUs (AMD EPYC, Intel Xeon).", "single points in VASP, in rev-vdW-DF2, optB88-vdW, BEEF-vdW, 2 runs (96 atoms): 2,603 to 3,305 s each on 32 vCPUs (AMD EPYC, Intel Xeon).", "single points in VASP, in rev-vdW-DF2, with spin (96 atoms): 1,439 s on 32 vCPUs (AMD EPYC)."]}